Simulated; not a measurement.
{"material": "P-3m1 CaCd₂P₂(0001) on C2/c SrSiO₃(10-1)", "family": "junctions of semiconductors and insulators", "design": {"substrate": "SrSiO3", "film": "CaCd2P2", "fit": 1}, "method": "One abrupt interface between two stoichiometric slabs in vacuum, at 0 K, with the film strained to the substrate. Indices are on the axes of each space group's standard setting. Each crystal was relaxed beforehand in r²SCAN+rVV10 in VASP. The learned potential PET-MAD ranked its faces and endings, and with D3 chose the arrangement, and but for magnetic metals and some other magnets set the film's thinning and inner displacements and each slab's far face, which DFT holds as they are. r²SCAN+rVV10 in our DFT code (PAW, 480 eV, dipole correction) relaxed up to 6 Å on each side of the interface, and the same atoms of each slab alone, for up to three pairs of endings. The values are those of the pair with the highest work of separation less the cost of its two cuts, which is the potential's less what the bare slabs gain in DFT. Band edges are those of the unstrained bulk crystals in HSE06, plus any spin–orbit shift from r²SCAN in VASP, lined up by the atoms' potentials in each slab's middle, and followed to the interface along any field there.", "check_against_measurements": {"summary": "The valence offsets were compared with published measurements on 103 pairs, whatever face was measured, and the conduction offsets on 40, many of them derived from measured gaps. They were 0.91 and 0.93 eV off (root mean square). Half of the valence offsets were within 0.38 eV, but 19 missed by over 1 eV, and the worst by 3.9 eV. Sorted afterwards, those with a face that is said to be made neutral by a partly filled plane, or with a warning of a field, did no better than predicting no change, and those with a gap of over 6 eV were about 1.2 eV off. The work and the dipole are unchecked. About a fifth of the library was added after this comparison: most of its magnets, ordered alloys and semimetals, every crystal of over 24 atoms, and those with Pr, Nd or a noble gas.", "properties": {"valence offset": {"bar": "missed, with a mean error in a change of 0.92 eV, against a bar of 0.35 and 1.76 for predicting no change", "least_change_taken_as_resolved": "0.95 eV"}, "conduction offset": {"bar": "missed, with a mean error in a change of 0.70 eV, against a bar of 0.35 and 1.42 for predicting no change", "least_change_taken_as_resolved": "0.95 eV"}}}, "warnings": ["Only those faces of SrSiO₃ that have small cells were tried, so it may have one of lower energy.", "Nothing tests how far the two crystals would react in time, or whether this interface could be grown. Other faces, endings or oxygen contents can give very different values."], "substrate": {"formula": "SrSiO3", "space_group": "C2/c", "lattice_lengths_A": [12.29, 7.119, 10.878], "face": "(10-1)", "cells_in_the_ending": 1, "outer_planes_before_relaxing": "O₂, Sr₂ at 1.0 Å, Si₂O₂ at 1.5 Å, O₄ at 1.7 Å", "on_the_relaxed_bare_face": "each element's outermost atom lies at a depth of 0.0 Å for O, 1.0 Å for Sr and 1.2 Å for Si", "hse06_gap_eV": 6.46, "r2scan_rvv10_gap_without_spin_orbit_coupling_eV": 5.24, "spin_orbit_coupling_included": true, "bare_ionisation_energy_eV": 8.01, "bare_electron_affinity_eV": 1.55}, "film": {"formula": "CaCd2P2", "space_group": "P-3m1", "lattice_lengths_A": [4.277, 4.277, 7.011], "face": "(0001)", "cells_in_the_ending": 1, "outer_planes_before_relaxing": "Cd, P at 0.9 Å, Ca at 2.5 Å", "on_the_relaxed_bare_face": "each element's outermost atom lies at a depth of 0.0 Å for Cd, 0.6 Å for P and 2.4 Å for Ca", "note": "The lattice lengths are the unstrained crystal's, and the bare levels the strained film's.", "hse06_gap_eV": 1.62, "r2scan_rvv10_gap_without_spin_orbit_coupling_eV": 1.33, "spin_orbit_coupling_included": true, "bare_ionisation_energy_eV": 4.29, "bare_electron_affinity_eV": 2.67}, "fit": "6 cells of CaCd₂P₂(0001) on 1 of SrSiO₃(10-1), with [1-100] along [010], in 93.2 Å² and 240 atoms; the film is strained by +2.0% and −3.9% in the plane and +0.8% along its normal", "values": {"valence_offset_eV": 4.01, "conduction_offset_eV": -0.83, "work_of_separation_J_per_m2": 0.51, "shortest_distance_across_A": 2.19, "interface_dipole_eV": 0.29, "alignment": "straddling (type I), with the lower conduction edge in CaCd₂P₂ and the higher valence edge in CaCd₂P₂"}, "standard_errors": {}, "definitions": {"valence_offset_eV": "The film's valence edge less the substrate's.", "conduction_offset_eV": "The film's conduction edge less the substrate's.", "work_of_separation_J_per_m2": "The energy to part the interface into two relaxed slabs, with the film still strained.", "shortest_distance_across_A": "The shortest distance between an atom of the substrate and one of the film.", "interface_dipole_eV": "How far joining raises the film's levels against the substrate's, from where a common vacuum level puts them."}, "search": ["the learned potential PET-MAD, with D3's dispersion, relaxed 32 placings, and has a work of separation of 0.58 J/m² for this one", "SrSiO₃ ends, before relaxing and in one cell of its face, in O₂, Sr₂ at 1.0 Å, Si₂O₂ at 1.5 Å, O₄ at 1.7 Å", "CaCd₂P₂ ends, before relaxing and in one cell of its face, in Cd, P at 0.9 Å, Ca at 2.5 Å"], "other_endings": [], "bonding": "shortest distance across 2.19 Å (Cd–O, the film's atom first); contacts within 1.17 times their covalent radii and 0.7 Å of both atoms' shortest: Cd–O 2.1 per nm² at 2.19–2.21 Å, P–Sr 1.1 per nm² at 3.53 Å, Cd–Sr 2.1 per nm² at 3.53–3.66 Å", "structure": {"cell_A": [[7.119, 0.0, 0.0], [0.0, 13.089, 0.0], [0.0, 0.0, 60.48]], "symbols": "O O Sr Sr Si Si O O O O O O Sr Sr Si Si O O O O O O O O Si Si Sr Sr O O O O Sr Sr Si Si O O O O O O Sr Sr Si Si O O O O O O O O Si Si Sr Sr O O O O Sr Sr Si Si O O O O O O Sr Sr Si Si O O O O O O O O Si Si Sr Sr O O O O Sr Sr Si Si O O O O O O Sr Sr Si Si O O O O O O O O Si Si Sr Sr O O Cd P Ca P Cd Cd P Ca P Cd Cd P Ca P Cd Cd P Ca P Cd Cd P Ca P Cd Cd P Ca P Cd Cd P Ca P Cd Cd P Ca P Cd Cd P Ca P Cd Cd P Ca P Cd Cd P Ca P Cd Cd P Ca P Cd Cd P Ca P Cd Cd P Ca P Cd Cd P Ca P Cd Cd P Ca P Cd Cd P Ca P Cd Cd P Ca P Cd Cd P Ca P Cd Cd P Ca P Cd Cd P Ca P Cd Cd P Ca P Cd Cd P Ca P Cd Cd P Ca P Cd", "substrate_atoms": 120, "positions_from_the_learned_potential_A": [[2.65, 4.01, 6.62], [0.9, 10.55, 6.62], [1.97, 8.63, 7.61], [1.6, 2.08, 7.61], [3.2, 4.84, 7.83], [0.36, 11.38, 7.83], [5.82, 11.33, 8.06], [4.86, 4.78, 8.05], [6.6, 2.72, 8.3], [4.08, 9.27, 8.29], [2.85, 6.38, 8.16], [0.72, 12.92, 8.16], [5.45, 0.61, 9.18], [5.22, 7.15, 9.18], [4.81, 10.46, 9.04], [5.87, 3.92, 9.04], [0.96, 10.53, 9.19], [2.6, 3.99, 9.19], [0.64, 8.01, 9.79], [2.92, 1.47, 9.79], [4.05, 11.57, 9.91], [6.63, 5.03, 9.91], [4.9, 3.1, 10.15], [5.78, 9.64, 10.15], [0.3, 9.5, 10.3], [3.26, 2.95, 10.3], [1.66, 5.89, 10.61], [1.9, 12.43, 10.61], [6.48, 0.15, 11.27], [4.2, 6.7, 11.27], [0.67, 10.09, 11.73], [2.89, 3.55, 11.73], [5.4, 4.48, 12.32], [5.28, 11.02, 12.32], [6.82, 0.88, 12.64], [3.86, 7.42, 12.64], [2.21, 7.3, 12.83], [1.35, 0.75, 12.83], [3.1, 11.91, 12.98], [0.46, 5.36, 12.98], [6.44, 2.38, 13.02], [4.24, 8.92, 13.02], [1.78, 9.74, 13.86], [1.78, 3.2, 13.86], [1.19, 6.47, 13.86], [2.37, 13.02, 13.86], [4.5, 6.47, 13.86], [6.18, 13.02, 13.86], [4.24, 4.02, 14.7], [6.44, 10.56, 14.7], [0.46, 7.58, 14.74], [3.1, 1.03, 14.74], [1.35, 12.19, 14.9], [2.21, 5.64, 14.9], [3.86, 5.52, 15.08], [6.82, 12.07, 15.08], [5.28, 1.92, 15.41], [5.4, 8.46, 15.41], [2.9, 9.34, 16.02], [0.66, 2.79, 16.02], [4.22, 6.25, 16.45], [6.46, 12.8, 16.45], [1.84, 0.58, 17.07], [1.72, 7.13, 17.07], [3.26, 10.07, 17.39], [0.3, 3.52, 17.39], [5.77, 3.4, 17.58], [4.91, 9.95, 17.58], [6.66, 8.01, 17.73], [4.02, 1.47, 17.73], [2.88, 11.57, 17.77], [0.68, 5.03, 17.77], [5.34, 5.85, 18.61], [5.34, 12.39, 18.61], [4.75, 2.57, 18.61], [5.93, 9.12, 18.61], [0.94, 2.57, 18.61], [2.62, 9.12, 18.61], [0.68, 0.12, 19.45], [2.88, 6.67, 19.45], [4.02, 3.68, 19.49], [6.66, 10.23, 19.49], [4.91, 8.29, 19.65], [5.77, 1.75, 19.65], [0.3, 1.62, 19.83], [3.26, 8.17, 19.83], [1.72, 11.13, 20.13], [1.84, 4.58, 20.13], [6.45, 5.5, 20.78], [4.23, 12.05, 20.78], [0.63, 2.34, 21.22], [2.93, 8.89, 21.22], [5.46, 9.69, 21.83], [5.22, 3.15, 21.83], [6.82, 6.09, 22.21], [3.86, 12.64, 22.21], [2.21, 12.5, 22.36], [1.35, 5.94, 22.36], [3.09, 4.01, 22.54], [0.47, 10.57, 22.54], [6.49, 7.57, 22.75], [4.2, 1.02, 22.75], [1.67, 1.86, 23.28], [1.9, 8.4, 23.29], [1.21, 11.67, 23.42], [2.36, 5.12, 23.43], [4.5, 11.57, 23.31], [6.18, 5.03, 23.31], [4.23, 9.2, 24.33], [6.44, 2.66, 24.34], [0.46, 12.85, 24.19], [3.11, 6.3, 24.18], [1.36, 4.24, 24.41], [2.2, 10.78, 24.41], [3.84, 10.72, 24.6], [6.84, 4.18, 24.6], [5.19, 7.04, 24.96], [5.51, 0.47, 24.96], [4.33, 11.59, 25.82], [6.37, 5.06, 25.84], [2.64, 1.05, 53.86], [3.77, 11.95, 53.3], [1.43, 11.96, 51.5], [2.62, 1.05, 49.83], [3.75, 11.96, 48.97], [2.65, 1.05, 47.05], [3.79, 11.96, 46.17], [1.42, 11.96, 44.48], [2.61, 1.05, 42.78], [3.75, 11.96, 41.91], [2.65, 1.05, 39.98], [3.79, 11.96, 39.1], [1.42, 11.96, 37.41], [2.61, 1.05, 35.72], [3.75, 11.96, 34.84], [2.65, 1.05, 32.91], [3.78, 11.96, 32.09], [1.45, 11.95, 30.38], [2.71, 1.05, 28.5], [3.75, 11.85, 27.9], [2.64, 5.41, 53.86], [3.77, 3.23, 53.3], [1.43, 3.23, 51.5], [2.62, 5.41, 49.83], [3.75, 3.23, 48.97], [2.65, 5.41, 47.05], [3.79, 3.23, 46.17], [1.42, 3.23, 44.48], [2.61, 5.41, 42.78], [3.75, 3.23, 41.91], [2.65, 5.41, 39.98], [3.79, 3.23, 39.1], [1.42, 3.23, 37.41], [2.61, 5.41, 35.72], [3.75, 3.23, 34.84], [2.65, 5.41, 32.91], [3.78, 3.23, 32.08], [1.41, 3.27, 30.38], [2.58, 5.42, 28.6], [3.78, 3.28, 28.02], [6.2, 3.23, 53.86], [0.21, 1.05, 53.3], [4.99, 1.05, 51.5], [6.18, 3.23, 49.83], [0.19, 1.05, 48.97], [6.2, 3.23, 47.05], [0.23, 1.05, 46.17], [4.98, 1.05, 44.48], [6.17, 3.23, 42.78], [0.19, 1.05, 41.91], [6.2, 3.23, 39.98], [0.23, 1.05, 39.1], [4.98, 1.05, 37.41], [6.17, 3.23, 35.72], [0.19, 1.05, 34.84], [6.2, 3.23, 32.91], [0.23, 1.05, 32.08], [4.96, 1.02, 30.37], [6.17, 3.17, 28.77], [0.27, 1.07, 28.12], [2.64, 9.77, 53.86], [3.77, 7.59, 53.3], [1.43, 7.59, 51.5], [2.62, 9.77, 49.83], [3.75, 7.59, 48.97], [2.65, 9.77, 47.05], [3.79, 7.59, 46.17], [1.42, 7.59, 44.48], [2.61, 9.77, 42.78], [3.75, 7.59, 41.91], [2.65, 9.77, 39.98], [3.79, 7.59, 39.1], [1.42, 7.59, 37.41], [2.61, 9.77, 35.72], [3.75, 7.59, 34.84], [2.65, 9.77, 32.91], [3.77, 7.59, 32.05], [1.33, 7.56, 30.35], [2.56, 9.76, 28.75], [3.68, 7.62, 28.14], [6.2, 7.59, 53.86], [0.21, 5.41, 53.3], [4.99, 5.41, 51.5], [6.18, 7.59, 49.83], [0.19, 5.41, 48.97], [6.2, 7.59, 47.05], [0.23, 5.41, 46.17], [4.98, 5.41, 44.48], [6.17, 7.59, 42.78], [0.19, 5.41, 41.91], [6.2, 7.59, 39.98], [0.23, 5.41, 39.1], [4.98, 5.41, 37.41], [6.17, 7.59, 35.72], [0.19, 5.41, 34.84], [6.2, 7.59, 32.91], [0.21, 5.41, 32.07], [4.98, 5.39, 30.36], [6.16, 7.61, 28.37], [0.17, 5.3, 27.81], [6.2, 11.95, 53.86], [0.21, 9.77, 53.3], [4.99, 9.78, 51.5], [6.18, 11.96, 49.83], [0.19, 9.77, 48.97], [6.2, 11.96, 47.05], [0.23, 9.78, 46.17], [4.98, 9.77, 44.48], [6.17, 11.96, 42.78], [0.19, 9.77, 41.91], [6.2, 11.96, 39.98], [0.23, 9.78, 39.1], [4.98, 9.77, 37.41], [6.17, 11.96, 35.72], [0.19, 9.77, 34.84], [6.2, 11.96, 32.91], [0.22, 9.77, 32.07], [4.95, 9.82, 30.38], [6.2, 12.01, 28.69], [0.16, 9.84, 28.02]], "relaxed_positions_A": [[2.65, 4.01, 6.62], [0.9, 10.55, 6.62], [1.97, 8.63, 7.61], [1.6, 2.08, 7.61], [3.2, 4.84, 7.83], [0.36, 11.38, 7.83], [5.82, 11.33, 8.06], [4.86, 4.78, 8.05], [6.6, 2.72, 8.3], [4.08, 9.27, 8.29], [2.85, 6.38, 8.16], [0.72, 12.92, 8.16], [5.45, 0.61, 9.18], [5.22, 7.15, 9.18], [4.81, 10.46, 9.04], [5.87, 3.92, 9.04], [0.96, 10.53, 9.19], [2.6, 3.99, 9.19], [0.64, 8.01, 9.79], [2.92, 1.47, 9.79], [4.05, 11.57, 9.91], [6.63, 5.03, 9.91], [4.9, 3.1, 10.15], [5.78, 9.64, 10.15], [0.3, 9.5, 10.3], [3.26, 2.95, 10.3], [1.66, 5.89, 10.61], [1.9, 12.43, 10.61], [6.48, 0.15, 11.27], [4.2, 6.7, 11.27], [0.67, 10.09, 11.73], [2.89, 3.55, 11.73], [5.4, 4.48, 12.32], [5.28, 11.02, 12.32], [6.82, 0.88, 12.64], [3.86, 7.42, 12.64], [2.21, 7.3, 12.83], [1.35, 0.75, 12.83], [3.1, 11.91, 12.98], [0.46, 5.36, 12.98], [6.44, 2.38, 13.02], [4.24, 8.92, 13.02], [1.78, 9.74, 13.86], [1.78, 3.2, 13.86], [1.19, 6.47, 13.86], [2.37, 13.02, 13.86], [4.5, 6.47, 13.86], [6.18, 13.02, 13.86], [4.24, 4.02, 14.7], [6.44, 10.56, 14.7], [0.46, 7.58, 14.74], [3.1, 1.03, 14.74], [1.35, 12.19, 14.9], [2.21, 5.64, 14.9], [3.86, 5.52, 15.08], [6.82, 12.07, 15.08], [5.28, 1.92, 15.41], [5.4, 8.46, 15.41], [2.9, 9.34, 16.02], [0.66, 2.79, 16.02], [4.22, 6.25, 16.45], [6.46, 12.8, 16.45], [1.84, 0.58, 17.07], [1.72, 7.13, 17.07], [3.26, 10.07, 17.39], [0.3, 3.52, 17.39], [5.77, 3.4, 17.58], [4.91, 9.95, 17.58], [6.66, 8.01, 17.73], [4.02, 1.47, 17.73], [2.88, 11.57, 17.77], [0.68, 5.03, 17.77], [5.34, 5.85, 18.61], [5.34, 12.39, 18.61], [4.75, 2.57, 18.61], [5.93, 9.12, 18.61], [0.94, 2.57, 18.61], [2.62, 9.12, 18.61], [0.68, 0.12, 19.45], [2.88, 6.67, 19.45], [4.02, 3.68, 19.49], [6.66, 10.23, 19.49], [4.91, 8.29, 19.65], [5.77, 1.75, 19.65], [0.3, 1.62, 19.83], [3.26, 8.17, 19.83], [1.72, 11.12, 20.16], [1.84, 4.58, 20.16], [6.46, 5.53, 20.75], [4.21, 12.08, 20.74], [0.65, 2.35, 21.21], [2.91, 8.89, 21.21], [5.45, 9.69, 21.85], [5.23, 3.15, 21.85], [6.83, 6.11, 22.18], [3.85, 12.66, 22.18], [2.2, 12.52, 22.34], [1.36, 5.97, 22.34], [3.09, 4.03, 22.51], [0.47, 10.58, 22.5], [6.49, 7.59, 22.71], [4.19, 1.05, 22.72], [1.68, 1.88, 23.32], [1.88, 8.42, 23.31], [1.19, 11.69, 23.4], [2.37, 5.15, 23.4], [4.49, 11.59, 23.27], [6.18, 5.05, 23.28], [4.22, 9.21, 24.27], [6.44, 2.68, 24.29], [0.42, 12.87, 24.13], [3.13, 6.33, 24.14], [1.36, 4.27, 24.39], [2.19, 10.82, 24.39], [3.84, 10.74, 24.57], [6.83, 4.2, 24.58], [5.2, 7.07, 24.97], [5.5, 0.51, 24.98], [4.36, 11.58, 25.8], [6.34, 5.06, 25.82], [2.63, 1.07, 53.85], [3.76, 11.98, 53.29], [1.42, 11.98, 51.49], [2.6, 1.07, 49.82], [3.74, 11.98, 48.96], [2.63, 1.07, 47.04], [3.77, 11.98, 46.16], [1.41, 11.98, 44.46], [2.6, 1.07, 42.77], [3.74, 11.98, 41.9], [2.63, 1.07, 39.97], [3.77, 11.98, 39.09], [1.41, 11.98, 37.4], [2.6, 1.07, 35.7], [3.74, 11.98, 34.83], [2.63, 1.07, 32.9], [3.77, 11.98, 32.05], [1.42, 11.97, 30.36], [2.7, 1.09, 28.39], [3.74, 11.89, 27.88], [2.63, 5.43, 53.85], [3.76, 3.25, 53.29], [1.42, 3.25, 51.49], [2.6, 5.43, 49.82], [3.74, 3.25, 48.96], [2.63, 5.43, 47.04], [3.77, 3.25, 46.16], [1.41, 3.25, 44.46], [2.6, 5.43, 42.77], [3.74, 3.25, 41.9], [2.63, 5.43, 39.97], [3.77, 3.25, 39.09], [1.41, 3.25, 37.4], [2.6, 5.43, 35.7], [3.74, 3.25, 34.83], [2.63, 5.43, 32.9], [3.77, 3.25, 32.04], [1.42, 3.29, 30.35], [2.58, 5.43, 28.56], [3.8, 3.32, 27.92], [6.19, 3.25, 53.85], [0.2, 1.07, 53.29], [4.98, 1.07, 51.49], [6.16, 3.25, 49.82], [0.18, 1.07, 48.96], [6.19, 3.25, 47.04], [0.21, 1.07, 46.16], [4.97, 1.07, 44.46], [6.16, 3.25, 42.77], [0.18, 1.07, 41.9], [6.19, 3.25, 39.97], [0.21, 1.07, 39.09], [4.97, 1.07, 37.4], [6.16, 3.25, 35.7], [0.18, 1.07, 34.83], [6.19, 3.25, 32.9], [0.22, 1.07, 32.04], [4.94, 1.06, 30.34], [6.17, 3.21, 28.73], [0.25, 1.1, 28.08], [2.63, 9.79, 53.85], [3.76, 7.61, 53.29], [1.42, 7.62, 51.49], [2.6, 9.8, 49.82], [3.74, 7.62, 48.96], [2.63, 9.8, 47.04], [3.77, 7.62, 46.16], [1.41, 7.62, 44.46], [2.6, 9.8, 42.77], [3.74, 7.62, 41.9], [2.63, 9.8, 39.97], [3.77, 7.62, 39.09], [1.41, 7.62, 37.4], [2.6, 9.8, 35.7], [3.74, 7.62, 34.83], [2.63, 9.8, 32.9], [3.76, 7.61, 32.01], [1.32, 7.6, 30.33], [2.55, 9.79, 28.68], [3.67, 7.64, 28.1], [6.19, 7.61, 53.85], [0.2, 5.43, 53.29], [4.98, 5.44, 51.49], [6.16, 7.62, 49.82], [0.18, 5.43, 48.96], [6.19, 7.62, 47.04], [0.21, 5.43, 46.16], [4.97, 5.43, 44.46], [6.16, 7.62, 42.77], [0.18, 5.43, 41.9], [6.19, 7.62, 39.97], [0.21, 5.43, 39.09], [4.97, 5.43, 37.4], [6.16, 7.62, 35.7], [0.18, 5.43, 34.83], [6.19, 7.62, 32.9], [0.2, 5.44, 32.03], [4.96, 5.4, 30.33], [6.16, 7.65, 28.32], [0.16, 5.34, 27.8], [6.19, 11.98, 53.85], [0.2, 9.79, 53.29], [4.98, 9.8, 51.49], [6.16, 11.98, 49.82], [0.18, 9.8, 48.96], [6.19, 11.98, 47.04], [0.21, 9.8, 46.16], [4.97, 9.8, 44.46], [6.16, 11.98, 42.77], [0.18, 9.8, 41.9], [6.19, 11.98, 39.97], [0.21, 9.8, 39.09], [4.97, 9.8, 37.4], [6.16, 11.98, 35.7], [0.18, 9.8, 34.83], [6.19, 11.98, 32.9], [0.2, 9.79, 32.04], [4.95, 9.84, 30.35], [6.19, 12.03, 28.66], [0.16, 9.88, 27.93]], "largest_force_eV_per_A": 0.056}, "run_times": ["structure search with the learned potential PET-MAD and D3 (240 atoms): 521 s on 16 vCPUs (AMD EPYC).", "r²SCAN+rVV10 potentials and edges of a bulk crystal in our DFT code, 2 runs (5 to 30 atoms): 6 to 16 s each on 16 vCPUs (AMD EPYC).", "HSE06 band edges of a bulk crystal in our DFT code (30 atoms): 9 s on 60 vCPUs (AMD EPYC).", "HSE06 band edges of a bulk crystal in our DFT code (5 atoms): 10 s on 16 vCPUs (AMD EPYC).", "r²SCAN+rVV10 relaxation of a slab in our DFT code, 3 runs (120 to 240 atoms): 84 to 1,358 s each on 16 vCPUs (AMD EPYC).", "r²SCAN+rVV10 single point of a slab in our DFT code, 3 runs (120 to 240 atoms): 59 to 560 s each on 16 vCPUs (AMD EPYC)."]}